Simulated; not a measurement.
{"reaction": "MoH2Cp2 + SiCl(OSiH3)3 → MoHCp2Cl + SiH(OSiH3)3", "site": "SiCl(OSiH3)3 stands for a chloride. The surface is silica.", "what": "Exchange. It breaks Mo–H and Si–Cl, and makes Mo–Cl and Si–H.", "abbreviations": {"Cp": "cyclopentadienyl, C5H5"}, "about": "In area-selective deposition, unwanted growth often starts at a few sites or flaws of the surface that should stay bare. This is one first reaction at such a site, of a precursor, a fragment of one, an inhibitor, a co-reactant or a by-product. The second reactant is a small molecule that stands for one site of a surface, and its other groups only cap the bonds that would go on into the solid. It's free in the gas, so it lacks the solid's stiffness, crowding and neighbouring sites, and a cap that bends round and binds can set a value or a trend. Each molecule is taken as a monomer, though some dimerise, as many of Al's do. The entropies and rates are those of two free molecules, so they don't give a chance of sticking to a surface. The reaction was listed by rule, so the same pair may react faster in another way, and its molecules may never have been made. A complex may be held by a cap, and needn't be the lowest. Formulas show which atoms were joined at the start, and no multiple bonds.", "method": {"program": "PySCF 2.15.1, in Gaussian basis sets with density fitting. Elements beyond Kr have scalar-relativistic core potentials, and lighter ones no relativity.", "search": "The learned potential OrbMol-v2 searched each molecule's shapes, conformers and spins. It sought the path from random guesses with the bonds half made, and by drawing the free molecules together, and followed each saddle down on both sides. Isomers of one complex are taken to interconvert freely.", "structures": "The lowest few forms of each molecule and the lowest path's saddles were relaxed in ωB97X-D3(BJ), in def2-TZVP with def2-SVP on C and H. So were that path's intermediates, and the reactants' complex and the deepest one where the potential binds them by over 34 kJ/mol, in one whole spin. That functional also gave the harmonic vibrations (by finite differences), the dipoles, the Mayer bond orders and the Hirshfeld charges, whose free atoms are spherical, spin-restricted Hartree–Fock ones.", "energies": "Single points on those structures in def2-TZVPD, with no counterpoise correction. ωB97M-V is the main method, and each molecule has the spin that is lowest in it. Open shells are unrestricted, and so is a singlet saddle, pair's complex or molecule with a partly filled d shell, where ωB97X-D3(BJ) finds that lower. Those states were tested for stability only in that functional, from which the others start. The d⁰ molecules of Cr, Ru and Os were tested too, unless a doubt says otherwise, but are taken as open shells only where all four functionals prefer that by 8 kJ/mol or more, since exact exchange favours it. Other singlet molecules are restricted and untested. r²SCAN has no exact exchange, and usually puts barriers too low. Spin–orbit coupling is left out, but for the levels of free O, OH and halogen atoms, which are from separate first-order PBE0 runs in our DFT code.", "thermal_terms": "Ideal gases at 1 bar, of rigid rotors with unscaled harmonic vibrations, each in one conformer. The entropy of modes under about 100 cm⁻¹ is damped by Grimme's formula. All the methods share these terms.", "rates": "Transition-state theory from the free reactants over each saddle, with Eckart's tunnelling. That is in series with their meeting, as hard spheres 5 Å across, and with the products' parting, by detailed balance with such a meeting (or for a single product, with its falling apart at kT/h). They're forward rates, in the limit of high pressure, with any complex in a steady state. An error of 10 kJ/mol changes one eightfold at 300 °C. The shared entropies' error can be tenfold too, and isn't in the spread."}, "known_errors": ["Against measurements on small molecules, ωB97M-V missed three of our five marks. Its reaction enthalpies are off by 7 kJ/mol on average (8%) in 27 cases with no transition metal, which passed, and by 20 (24%) in 14 with one, which missed. Its 16 rates of abstraction are off threefold on average, which passed. Its 12 other rates are off twentyfold, and their changes between like cases by 106%, which missed. The worst are its only two of transition metals: Ti(NMe2)4 with NH3 is ten million times too slow, for no known reason, and Fe(CO)4 with H2, which changes spin, 20,000 times too fast. Its 20 activation energies are off by 7 kJ/mol (42%), which missed. In that order CCSD(T), which lacks that Ti case, is off by 6%, 16%, elevenfold, eightfold and 21%. Four more cases have no calculated rate. Nearly all the rates are of silanes and germanes, and none is of Mo, W, Ru, Rh or Ir, nor of an exchange between centres, a silylation, an addition to an oxo or a transfer of O.", "In 47 random cases with a rate, most of them small, a separate search from other random starts gave one over ten times higher in 1 (2%), by 300,000 times, and over ten times lower in 2.", "DFT refines only the potential's lowest saddle for a stage, unless that fails. ", "No site's model was checked against a measurement on a surface. So a small difference between two sites may be chance."], "molecules": {"MoH2Cp2": {"spin": "singlet", "reacting_bonds": ["Mo–H 1.67 Å, order 0.84"], "charges_e": ["Mo +0.35"], "dipole_D": 1.38, "symmetry_number": 2}, "SiCl(OSiH3)3": {"spin": "singlet", "reacting_bonds": ["Si–Cl 2.06 Å, order 1.12"], "charges_e": ["Si +0.57"], "dipole_D": 0.12, "symmetry_number": 3}, "MoHCp2Cl": {"spin": "singlet", "reacting_bonds": ["Mo–Cl 2.46 Å, order 0.81"], "charges_e": ["Mo +0.43"], "dipole_D": 5.06, "symmetry_number": 1}, "SiH(OSiH3)3": {"spin": "singlet", "reacting_bonds": ["Si–H 1.47 Å, order 0.97"], "charges_e": ["Si +0.56"], "dipole_D": 0.9, "symmetry_number": 3}}, "reaction_enthalpy_at_298_K_kJ_mol": {"ωB97M-V": 44.8, "PW6B95-D3(BJ)": 36.1, "PBE0-D3(BJ)": 44.8, "r²SCAN-D4": 45.2, "range": "9.1 kJ/mol, 21% of their mean size", "signs": "agree"}, "of_which_zero_point_kJ_mol": 4.6, "reaction_entropy_at_298_K_J_mol_K": -7.7, "ωB97M-V_reaction_free_energy_at_1_bar_kJ_mol": {"100 °C": 47.4, "200 °C": 47.7, "300 °C": 47.9, "400 °C": 48.1}, "paths": [{"whole_spin": "singlet", "tries": 248, "path": "The lowest that one search found. A lower one may exist.", "another_search": "Those tries were in two searches, and the other's path is 0.9 powers of ten slower at 300 °C in ωB97M-V.", "stages": [{"no_saddle_in_DFT": "The potential has one between the reactants' complex and an intermediate that of the reacting bonds has only the old Mo–H and the new Si–H. DFT converged one from it, but its descents didn't reach those minima.", "electronic_energy_of_the_potentials_saddle_over_the_free_reactants_kJ_mol": {"ωB97M-V": 68.0, "PW6B95-D3(BJ)": 55.9, "PBE0-D3(BJ)": 72.2, "r²SCAN-D4": 76.6, "range": "20.7 kJ/mol, 30% of their mean size", "signs": "agree"}}, {"imaginary_mode_cm-1": "220i", "enthalpy_over_the_free_reactants_at_298_K_kJ_mol": {"ωB97M-V": 132.5, "PW6B95-D3(BJ)": 115.4, "PBE0-D3(BJ)": 131.5, "r²SCAN-D4": 135.1, "range": "19.7 kJ/mol, 15% of their mean size", "signs": "agree"}, "of_which_zero_point_kJ_mol": 7.0, "entropy_at_298_K_J_mol_K": -209.1, "parting": ["Mo–H 2.19 Å, order 0.19", "Si–Cl 2.95 Å, order 0.22"], "forming": ["Mo–Cl 3.13 Å, order 0.32", "Si–H 1.48 Å, order 0.74"], "charge_on_the_first_reactants_atoms_e": 0.51, "structure_Å": "Mo 0.00 0.00 0.00; C -0.34 -1.91 1.24; H -1.15 -2.03 1.96; C 0.95 -1.33 1.50; H 1.31 -0.99 2.47; C 1.70 -1.40 0.28; H 2.74 -1.12 0.16; C 0.87 -1.98 -0.74; H 1.11 -2.14 -1.78; C -0.37 -2.29 -0.12; H -1.25 -2.66 -0.66; C 1.69 1.41 -0.29; H 2.74 1.10 -0.30; C 0.95 1.81 0.87; H 1.32 1.86 1.90; C -0.34 2.24 0.42; H -1.14 2.62 1.05; C -0.38 2.07 -0.98; H -1.26 2.21 -1.61; C 0.85 1.55 -1.44; H 1.09 1.30 -2.47; H -2.16 -0.09 -0.30; H -1.03 0.25 1.26; Si -3.54 1.58 -3.50; H -2.23 2.25 -3.73; H -4.60 2.58 -3.78; H -3.73 0.43 -4.41; O -3.73 1.19 -1.91; Si -3.51 -0.06 -0.91; Cl -1.30 -0.57 -2.79; O -3.99 -1.50 -1.46; Si -3.71 -2.63 -2.63; H -2.48 -3.41 -2.34; H -3.69 -2.07 -4.00; H -4.86 -3.56 -2.53; O -4.46 0.26 0.39; Si -4.17 0.44 1.99; H -3.35 1.65 2.25; H -3.43 -0.74 2.54; H -5.47 0.56 2.70"}], "lowest_complexes_found": [{"what": "the reactants' complex", "enthalpy_over_the_free_reactants_at_298_K_kJ_mol": {"ωB97M-V": -34.6, "PW6B95-D3(BJ)": -38.8, "PBE0-D3(BJ)": -33.8, "r²SCAN-D4": -26.8, "range": "12.0 kJ/mol, 36% of their mean size", "signs": "agree"}, "entropy_at_298_K_J_mol_K": -191.5, "parting": ["Mo–H 1.67 Å, order 0.81", "Si–Cl 2.06 Å, order 1.09"], "forming": ["Mo–Cl 4.72 Å, order 0.00", "Si–H 2.99 Å, order 0.03"], "charge_on_the_first_reactants_atoms_e": 0.06}]}], "rates": {"°C": [100, 200, 300, 400], "log10_rate_constant_cm3_per_molecule_and_s": {"ωB97M-V": [-35.9, -31.7, -29.0, -27.1], "PW6B95-D3(BJ)": [-33.5, -29.8, -27.4, -25.7], "PBE0-D3(BJ)": [-35.7, -31.6, -28.9, -27.0], "r²SCAN-D4": [-36.2, -32.0, -29.2, -27.3], "range": [2.7, 2.2, 1.8, 1.6]}, "ωB97M-V_log10_chance_per_collision": [-26.2, -22.1, -19.4, -17.5], "ωB97M-V_limited_at_300_°C_by": "a saddle", "ωB97M-V_tunnelling_factor_at_the_highest_saddle": [1.0, 1.0, 1.0, 1.0]}, "doubts": ["Some of these results are doubtful; see the notes after them."], "notes_on_the_results": {"doubts": ["A stage of the singlet path has no saddle in DFT, and its rate takes that stage to be no bottleneck."]}, "run_times": ["search over shapes, conformers and spins, with the learned potential OrbMol-v2, 4 runs (17 to 23 atoms): 50 to 338 s each on 4 vCPUs (AMD EPYC, Intel Xeon).", "ωB97X-D3(BJ) relaxations and vibrations, and single points in four functionals, in PySCF, 3 runs (17 to 23 atoms): 1,118 to 3,878 s each on 8 vCPUs (AMD EPYC).", "ωB97X-D3(BJ) relaxations and vibrations, and single points in four functionals, in PySCF (17 atoms): 846 s on 16 vCPUs (AMD EPYC).", "search for a reaction's path, with the learned potential OrbMol-v2, 2 runs (40 atoms): 2,370 to 4,532 s each on 16 vCPUs (AMD EPYC, Intel Xeon).", "ωB97X-D3(BJ) saddle search and vibrations, and single points in four functionals, in PySCF, 3 runs (40 atoms): 9,832 to 31,801 s each on 32 vCPUs (AMD EPYC).", "ωB97X-D3(BJ) relaxation of a complex, its vibrations, and single points in four functionals, in PySCF, 3 runs (40 atoms): 14,112 to 16,881 s each on 32 vCPUs (AMD EPYC)."]}